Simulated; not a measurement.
{"series": "On the fivefold site of the (01-12) face of a trifluoride of corner-sharing octahedra, a metal atom takes 1 PMe₃", "what_changes": "the compound", "about": "These values are gathered from the members' own records, and the series may have further members that aren't given here. A pair of members is compared in the methods that have both. The methods disagree on it if two put it in opposite orders, each by more than any stated margin, and it's otherwise too close to tell if one is within that margin. Signs are counted likewise. A percentage is null where the mean size is within the margin. Agreement between methods doesn't show that they're right.", "quantities": [{"quantity": "the energy to take up the last ligand, in eV", "methods_and_checks": ["A model of a step in thermal atomic layer etching. Materials and reagents are varied systematically, so this pair needn't be a known or workable etch. Each value is the energy of its equation's right side less the left, so a large positive one is a very unfavourable step. What isn't in square brackets is a gas. Each gas is the one written molecule, though some would condense or form dimers, as those of Al and Ga do strongly. Plane-wave PAW DFT, with no zero-point terms. Learned potentials proposed the structures, r²SCAN+rVV10 converged them, and any other method is a single point on those. RPBE has no dispersion term, so can put a state that dispersion binds, as it does a large adsorbed molecule, far too high. This sort of step hasn't been checked against measurements on surfaces. With two or more ligands on the atom, one search alone can miss a far lower form. "], "members": [{"member": "AlF₃", "note": "[surface] + PMe₃ → [Al with 1 PMe₃]. PMe₃ is trimethylphosphine.", "r²SCAN+rVV10": -2.17, "HSE06-D3(BJ)": -2.12, "rev-vdW-DF2": -1.91, "RPBE": -0.87, "ωB97M-V": -2.06}, {"member": "GaF₃", "note": "[surface] + PMe₃ → [Ga with 1 PMe₃]. PMe₃ is trimethylphosphine.", "r²SCAN+rVV10": -2.66, "HSE06-D3(BJ)": -2.53, "rev-vdW-DF2": -2.37, "RPBE": -1.23, "ωB97M-V": -2.53}], "agreement": {"margin": 0.03, "all methods but RPBE": {"on_each_member's_sign": {"agree": 2, "disagree": 0}, "on_each_pair's_order": {"agree": 1, "disagree": 0}}, "all methods": {"on_each_member's_sign": {"agree": 2, "disagree": 0}, "on_each_pair's_order": {"agree": 1, "disagree": 0}}, "HSE06-D3(BJ) against r²SCAN+rVV10": {"on_each_member's_sign": {"agree": 2, "disagree": 0}, "on_each_pair's_order": {"agree": 1, "disagree": 0}, "mean_difference": 0.09, "mean_absolute_difference_as_percent_of_the_mean_size": 3.7, "mean_absolute_difference_in_changes_between_members_as_percent_of_their_mean_size": 16.3}, "rev-vdW-DF2 against r²SCAN+rVV10": {"on_each_member's_sign": {"agree": 2, "disagree": 0}, "on_each_pair's_order": {"agree": 1, "disagree": 0}, "mean_difference": 0.275, "mean_absolute_difference_as_percent_of_the_mean_size": 11.4, "mean_absolute_difference_in_changes_between_members_as_percent_of_their_mean_size": 6.1}, "ωB97M-V against r²SCAN+rVV10": {"on_each_member's_sign": {"agree": 2, "disagree": 0}, "on_each_pair's_order": {"agree": 1, "disagree": 0}, "mean_difference": 0.12, "mean_absolute_difference_as_percent_of_the_mean_size": 5.0, "mean_absolute_difference_in_changes_between_members_as_percent_of_their_mean_size": 4.1}, "RPBE against r²SCAN+rVV10": {"on_each_member's_sign": {"agree": 2, "disagree": 0}, "on_each_pair's_order": {"agree": 1, "disagree": 0}, "mean_difference": 1.36, "mean_absolute_difference_as_percent_of_the_mean_size": 56.5, "mean_absolute_difference_in_changes_between_members_as_percent_of_their_mean_size": 26.5}}}, {"quantity": "the energy for the atom to leave with its ligands, in eV", "methods_and_checks": ["A model of a step in thermal atomic layer etching. Materials and reagents are varied systematically, so this pair needn't be a known or workable etch. Each value is the energy of its equation's right side less the left, so a large positive one is a very unfavourable step. What isn't in square brackets is a gas. Each gas is the one written molecule, though some would condense or form dimers, as those of Al and Ga do strongly. Plane-wave PAW DFT, with no zero-point terms. Learned potentials proposed the structures, r²SCAN+rVV10 converged them, and any other method is a single point on those. RPBE has no dispersion term, so can put a state that dispersion binds, as it does a large adsorbed molecule, far too high. This sort of step hasn't been checked against measurements on surfaces. With two or more ligands on the atom, one search alone can miss a far lower form. "], "members": [{"member": "AlF₃", "note": "[Al with 1 PMe₃] → [vacancy] + AlF₃(PMe₃). In r²SCAN+rVV10 the vacancy can heal by 0.7 eV.", "r²SCAN+rVV10": 6.18, "HSE06-D3(BJ)": 5.69, "rev-vdW-DF2": 5.16, "RPBE": 2.79, "ωB97M-V": 6.0}, {"member": "GaF₃", "note": "[Ga with 1 PMe₃] → [vacancy] + GaF₃(PMe₃). In r²SCAN+rVV10 the vacancy can heal by 1.1 eV.", "r²SCAN+rVV10": 5.57, "HSE06-D3(BJ)": 4.98, "rev-vdW-DF2": 4.46, "RPBE": 2.13, "ωB97M-V": 5.38}], "agreement": {"margin": 0.03, "all methods but RPBE": {"on_each_member's_sign": {"agree": 2, "disagree": 0}, "on_each_pair's_order": {"agree": 1, "disagree": 0}}, "all methods": {"on_each_member's_sign": {"agree": 2, "disagree": 0}, "on_each_pair's_order": {"agree": 1, "disagree": 0}}, "HSE06-D3(BJ) against r²SCAN+rVV10": {"on_each_member's_sign": {"agree": 2, "disagree": 0}, "on_each_pair's_order": {"agree": 1, "disagree": 0}, "mean_difference": -0.54, "mean_absolute_difference_as_percent_of_the_mean_size": 9.2, "mean_absolute_difference_in_changes_between_members_as_percent_of_their_mean_size": 16.4}, "rev-vdW-DF2 against r²SCAN+rVV10": {"on_each_member's_sign": {"agree": 2, "disagree": 0}, "on_each_pair's_order": {"agree": 1, "disagree": 0}, "mean_difference": -1.06, "mean_absolute_difference_as_percent_of_the_mean_size": 18.1, "mean_absolute_difference_in_changes_between_members_as_percent_of_their_mean_size": 14.8}, "ωB97M-V against r²SCAN+rVV10": {"on_each_member's_sign": {"agree": 2, "disagree": 0}, "on_each_pair's_order": {"agree": 1, "disagree": 0}, "mean_difference": -0.185, "mean_absolute_difference_as_percent_of_the_mean_size": 3.1, "mean_absolute_difference_in_changes_between_members_as_percent_of_their_mean_size": 1.6}, "RPBE against r²SCAN+rVV10": {"on_each_member's_sign": {"agree": 2, "disagree": 0}, "on_each_pair's_order": {"agree": 1, "disagree": 0}, "mean_difference": -3.42, "mean_absolute_difference_as_percent_of_the_mean_size": 58.1, "mean_absolute_difference_in_changes_between_members_as_percent_of_their_mean_size": 8.2}}}, {"quantity": "the energy of the whole removal from this site, in eV", "methods_and_checks": ["A model of a step in thermal atomic layer etching. Materials and reagents are varied systematically, so this pair needn't be a known or workable etch. Each value is the energy of its equation's right side less the left, so a large positive one is a very unfavourable step. What isn't in square brackets is a gas. Each gas is the one written molecule, though some would condense or form dimers, as those of Al and Ga do strongly. Plane-wave PAW DFT, with no zero-point terms. Learned potentials proposed the structures, r²SCAN+rVV10 converged them, and any other method is a single point on those. RPBE has no dispersion term, so can put a state that dispersion binds, as it does a large adsorbed molecule, far too high. This sort of step hasn't been checked against measurements on surfaces. With two or more ligands on the atom, one search alone can miss a far lower form. "], "members": [{"member": "AlF₃", "note": "[surface] + PMe₃ → [vacancy] + AlF₃(PMe₃). In r²SCAN+rVV10 the vacancy can heal by 0.7 eV.", "r²SCAN+rVV10": 4.02, "HSE06-D3(BJ)": 3.56, "rev-vdW-DF2": 3.25, "RPBE": 1.93, "ωB97M-V": 3.93}, {"member": "GaF₃", "note": "[surface] + PMe₃ → [vacancy] + GaF₃(PMe₃). In r²SCAN+rVV10 the vacancy can heal by 1.1 eV.", "r²SCAN+rVV10": 2.91, "HSE06-D3(BJ)": 2.44, "rev-vdW-DF2": 2.09, "RPBE": 0.9, "ωB97M-V": 2.85}], "agreement": {"margin": 0.03, "all methods but RPBE": {"on_each_member's_sign": {"agree": 2, "disagree": 0}, "on_each_pair's_order": {"agree": 1, "disagree": 0}}, "all methods": {"on_each_member's_sign": {"agree": 2, "disagree": 0}, "on_each_pair's_order": {"agree": 1, "disagree": 0}}, "HSE06-D3(BJ) against r²SCAN+rVV10": {"on_each_member's_sign": {"agree": 2, "disagree": 0}, "on_each_pair's_order": {"agree": 1, "disagree": 0}, "mean_difference": -0.465, "mean_absolute_difference_as_percent_of_the_mean_size": 13.4, "mean_absolute_difference_in_changes_between_members_as_percent_of_their_mean_size": 0.9}, "rev-vdW-DF2 against r²SCAN+rVV10": {"on_each_member's_sign": {"agree": 2, "disagree": 0}, "on_each_pair's_order": {"agree": 1, "disagree": 0}, "mean_difference": -0.795, "mean_absolute_difference_as_percent_of_the_mean_size": 22.9, "mean_absolute_difference_in_changes_between_members_as_percent_of_their_mean_size": 4.5}, "ωB97M-V against r²SCAN+rVV10": {"on_each_member's_sign": {"agree": 2, "disagree": 0}, "on_each_pair's_order": {"agree": 1, "disagree": 0}, "mean_difference": -0.075, "mean_absolute_difference_as_percent_of_the_mean_size": 2.2, "mean_absolute_difference_in_changes_between_members_as_percent_of_their_mean_size": 2.7}, "RPBE against r²SCAN+rVV10": {"on_each_member's_sign": {"agree": 2, "disagree": 0}, "on_each_pair's_order": {"agree": 1, "disagree": 0}, "mean_difference": -2.05, "mean_absolute_difference_as_percent_of_the_mean_size": 59.2, "mean_absolute_difference_in_changes_between_members_as_percent_of_their_mean_size": 7.2}}}, {"quantity": "the energy of the whole removal from the bulk crystal, in eV", "methods_and_checks": ["A model of a step in thermal atomic layer etching. Materials and reagents are varied systematically, so this pair needn't be a known or workable etch. Each value is the energy of its equation's right side less the left, so a large positive one is a very unfavourable step. What isn't in square brackets is a gas. Each gas is the one written molecule, though some would condense or form dimers, as those of Al and Ga do strongly. Plane-wave PAW DFT, with no zero-point terms. Learned potentials proposed the structures, r²SCAN+rVV10 converged them, and any other method is a single point on those. RPBE has no dispersion term, so can put a state that dispersion binds, as it does a large adsorbed molecule, far too high. This sort of step hasn't been checked against measurements on surfaces. With two or more ligands on the atom, one search alone can miss a far lower form. "], "members": [{"member": "AlF₃", "note": "[Al's share of the crystal] + PMe₃ → AlF₃(PMe₃).", "r²SCAN+rVV10": 1.75, "HSE06-D3(BJ)": 1.47, "rev-vdW-DF2": 1.33, "RPBE": 0.5, "ωB97M-V": 1.72}, {"member": "GaF₃", "note": "[Ga's share of the crystal] + PMe₃ → GaF₃(PMe₃).", "r²SCAN+rVV10": 1.08, "HSE06-D3(BJ)": 0.74, "rev-vdW-DF2": 0.57, "RPBE": -0.25, "ωB97M-V": 1.06}], "agreement": {"margin": 0.03, "all methods but RPBE": {"on_each_member's_sign": {"agree": 2, "disagree": 0}, "on_each_pair's_order": {"agree": 1, "disagree": 0}}, "all methods": {"on_each_member's_sign": {"agree": 1, "disagree": 1}, "on_each_pair's_order": {"agree": 1, "disagree": 0}}, "HSE06-D3(BJ) against r²SCAN+rVV10": {"on_each_member's_sign": {"agree": 2, "disagree": 0}, "on_each_pair's_order": {"agree": 1, "disagree": 0}, "mean_difference": -0.31, "mean_absolute_difference_as_percent_of_the_mean_size": 21.9, "mean_absolute_difference_in_changes_between_members_as_percent_of_their_mean_size": 9.0}, "rev-vdW-DF2 against r²SCAN+rVV10": {"on_each_member's_sign": {"agree": 2, "disagree": 0}, "on_each_pair's_order": {"agree": 1, "disagree": 0}, "mean_difference": -0.465, "mean_absolute_difference_as_percent_of_the_mean_size": 32.9, "mean_absolute_difference_in_changes_between_members_as_percent_of_their_mean_size": 13.4}, "ωB97M-V against r²SCAN+rVV10": {"on_each_member's_sign": {"agree": 2, "disagree": 0}, "on_each_pair's_order": {"agree": 1, "disagree": 0}, "mean_difference": -0.025, "mean_absolute_difference_as_percent_of_the_mean_size": 1.8, "mean_absolute_difference_in_changes_between_members_as_percent_of_their_mean_size": 1.5}, "RPBE against r²SCAN+rVV10": {"on_each_member's_sign": {"agree": 1, "disagree": 1}, "on_each_pair's_order": {"agree": 1, "disagree": 0}, "mean_difference": -1.29, "mean_absolute_difference_as_percent_of_the_mean_size": 91.2, "mean_absolute_difference_in_changes_between_members_as_percent_of_their_mean_size": 11.9}}}]}